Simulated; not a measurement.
{"series": "Wet etching by OH⁻, with 6 further water molecules: M(OH)₂ with two M′H₃ groups, one of which leaves", "what_changes": "the elements M and M′", "about": "These values are gathered from the members' own records, and the series may have further members that aren't given here. A pair of members is compared in the methods that have both. The methods disagree on it if two put it in opposite orders, each by more than any stated margin, and it's otherwise too close to tell if one is within that margin. Signs are counted likewise. A percentage is null where the mean size is within the margin. Agreement between methods doesn't show that they're right.", "quantities": [{"quantity": "the free-energy barrier at 25 °C, in kJ/mol, as the largest rise from the separate reactants, their complex or an intermediate", "methods_and_checks": ["Each cluster is a free molecule, whose name gives the bond that breaks after a dash, or as atoms 1 and 2 of its SMILES, and one step's rate isn't a film's etch rate. The functionals' values are def2-TZVPD single points by PySCF 2.15.1, in SMD water unless another continuum is named, on B3LYP-D4's structures, which a learned potential proposed, and with B3LYP-D4's vibrations. Any CCSD(T) is Psi4 1.11's DLPNO, with MP2's correction to the basis limit and ωB97M-V's solvation. The separate reactants are the cluster alone, and the etchant with its waters, each at 1 mol/L but for water, which is pure. Every method's barrier is along the path whose top is the lowest found by ωB97M-V, though it may start from a minimum beside that path, and every method's highest free energy is on that same path, which needn't be the lowest by the other methods. These calculations missed their check against measurements. ωB97M-V's barriers are 13 kJ/mol (17%) off on average for molecules in water, and order 49 of 53 clearly different pairs rightly, but its differences are about as far off as the measured ones are large. Against films' etch rates it's 27 kJ/mol (30%) off for Si, Ge and their compounds, and 44 (54%) too low for metals' oxides. It orders only 24 of 35 clear pairs of films rightly, and wrongly makes nitride faster than silica in dilute HF, and Ge slower than Si in H₂O₂.", "Water's own path also runs in such a bath, so a barrier above water's doesn't mean that this etchant slows the step."], "members": [{"member": "Si(SiH₃)(OH)₂–SiH₃", "note": "Associative.", "ωB97M-V": 53.3, "PBE0-D3(BJ)": 59.7, "r²SCAN-D4": 56.7, "LC-ωPBE-D3(BJ)": 52.5, "ωB97M-V in C-PCM": 52.9}, {"member": "Si(GeH₃)(OH)₂–GeH₃", "note": "Associative.", "ωB97M-V": 57.6, "PBE0-D3(BJ)": 62.8, "r²SCAN-D4": 59.5, "LC-ωPBE-D3(BJ)": 56.6, "ωB97M-V in C-PCM": 60.6}, {"member": "Ge(SiH₃)(OH)₂–SiH₃", "note": "Associative.", "ωB97M-V": 76.6, "PBE0-D3(BJ)": 77.0, "r²SCAN-D4": 78.0, "LC-ωPBE-D3(BJ)": 95.1, "ωB97M-V in C-PCM": 65.5}, {"member": "Ge(GeH₃)(OH)₂–GeH₃", "note": "Associative.", "ωB97M-V": 72.7, "PBE0-D3(BJ)": 67.9, "r²SCAN-D4": 60.1, "LC-ωPBE-D3(BJ)": 84.0, "ωB97M-V in C-PCM": 59.5}], "agreement": {"margin": 4.0, "all methods": {"on_each_member's_sign": {"agree": 4, "disagree": 0}, "on_each_pair's_order": {"agree": 2, "disagree": 0, "too_close_to_tell": 4}}, "PBE0-D3(BJ) against ωB97M-V": {"on_each_member's_sign": {"agree": 4, "disagree": 0}, "on_each_pair's_order": {"agree": 4, "disagree": 0, "too_close_to_tell": 2}, "mean_difference": 1.8, "mean_absolute_difference_as_percent_of_the_mean_size": 6.5, "mean_absolute_difference_in_changes_between_members_as_percent_of_their_mean_size": 45.2}, "r²SCAN-D4 against ωB97M-V": {"on_each_member's_sign": {"agree": 4, "disagree": 0}, "on_each_pair's_order": {"agree": 2, "disagree": 0, "too_close_to_tell": 4}, "mean_difference": -1.47, "mean_absolute_difference_as_percent_of_the_mean_size": 7.4, "mean_absolute_difference_in_changes_between_members_as_percent_of_their_mean_size": 57.1}, "LC-ωPBE-D3(BJ) against ωB97M-V": {"on_each_member's_sign": {"agree": 4, "disagree": 0}, "on_each_pair's_order": {"agree": 5, "disagree": 0, "too_close_to_tell": 1}, "mean_difference": 7.0, "mean_absolute_difference_as_percent_of_the_mean_size": 12.1, "mean_absolute_difference_in_changes_between_members_as_percent_of_their_mean_size": 83.1}, "ωB97M-V in C-PCM against ωB97M-V": {"on_each_member's_sign": {"agree": 4, "disagree": 0}, "on_each_pair's_order": {"agree": 4, "disagree": 0, "too_close_to_tell": 2}, "mean_difference": -5.42, "mean_absolute_difference_as_percent_of_the_mean_size": 10.6, "mean_absolute_difference_in_changes_between_members_as_percent_of_their_mean_size": 69.8}}}, {"quantity": "the path's highest free energy above the separate reactants at 25 °C, in kJ/mol", "methods_and_checks": ["Each cluster is a free molecule, whose name gives the bond that breaks after a dash, or as atoms 1 and 2 of its SMILES, and one step's rate isn't a film's etch rate. The functionals' values are def2-TZVPD single points by PySCF 2.15.1, in SMD water unless another continuum is named, on B3LYP-D4's structures, which a learned potential proposed, and with B3LYP-D4's vibrations. Any CCSD(T) is Psi4 1.11's DLPNO, with MP2's correction to the basis limit and ωB97M-V's solvation. The separate reactants are the cluster alone, and the etchant with its waters, each at 1 mol/L but for water, which is pure. Every method's barrier is along the path whose top is the lowest found by ωB97M-V, though it may start from a minimum beside that path, and every method's highest free energy is on that same path, which needn't be the lowest by the other methods. These calculations missed their check against measurements. ωB97M-V's barriers are 13 kJ/mol (17%) off on average for molecules in water, and order 49 of 53 clearly different pairs rightly, but its differences are about as far off as the measured ones are large. Against films' etch rates it's 27 kJ/mol (30%) off for Si, Ge and their compounds, and 44 (54%) too low for metals' oxides. It orders only 24 of 35 clear pairs of films rightly, and wrongly makes nitride faster than silica in dilute HF, and Ge slower than Si in H₂O₂.", "Water's own path also runs in such a bath, so a barrier above water's doesn't mean that this etchant slows the step."], "members": [{"member": "Si(SiH₃)(OH)₂–SiH₃", "ωB97M-V": 35.6, "PBE0-D3(BJ)": 36.0, "r²SCAN-D4": 30.2, "LC-ωPBE-D3(BJ)": 40.5, "ωB97M-V in C-PCM": 28.1}, {"member": "Si(GeH₃)(OH)₂–GeH₃", "ωB97M-V": 40.0, "PBE0-D3(BJ)": 39.7, "r²SCAN-D4": 33.2, "LC-ωPBE-D3(BJ)": 45.1, "ωB97M-V in C-PCM": 33.7}, {"member": "Ge(SiH₃)(OH)₂–SiH₃", "ωB97M-V": 76.6, "PBE0-D3(BJ)": 77.0, "r²SCAN-D4": 75.6, "LC-ωPBE-D3(BJ)": 95.1, "ωB97M-V in C-PCM": 65.5}, {"member": "Ge(GeH₃)(OH)₂–GeH₃", "ωB97M-V": 72.7, "PBE0-D3(BJ)": 67.9, "r²SCAN-D4": 57.5, "LC-ωPBE-D3(BJ)": 84.0, "ωB97M-V in C-PCM": 54.5}], "agreement": {"margin": 4.0, "all methods": {"on_each_member's_sign": {"agree": 4, "disagree": 0}, "on_each_pair's_order": {"agree": 4, "disagree": 0, "too_close_to_tell": 2}}, "PBE0-D3(BJ) against ωB97M-V": {"on_each_member's_sign": {"agree": 4, "disagree": 0}, "on_each_pair's_order": {"agree": 4, "disagree": 0, "too_close_to_tell": 2}, "mean_difference": -1.07, "mean_absolute_difference_as_percent_of_the_mean_size": 2.6, "mean_absolute_difference_in_changes_between_members_as_percent_of_their_mean_size": 10.5}, "r²SCAN-D4 against ωB97M-V": {"on_each_member's_sign": {"agree": 4, "disagree": 0}, "on_each_pair's_order": {"agree": 4, "disagree": 0, "too_close_to_tell": 2}, "mean_difference": -7.1, "mean_absolute_difference_as_percent_of_the_mean_size": 12.6, "mean_absolute_difference_in_changes_between_members_as_percent_of_their_mean_size": 28.3}, "LC-ωPBE-D3(BJ) against ωB97M-V": {"on_each_member's_sign": {"agree": 4, "disagree": 0}, "on_each_pair's_order": {"agree": 5, "disagree": 0, "too_close_to_tell": 1}, "mean_difference": 9.95, "mean_absolute_difference_as_percent_of_the_mean_size": 17.7, "mean_absolute_difference_in_changes_between_members_as_percent_of_their_mean_size": 30.2}, "ωB97M-V in C-PCM against ωB97M-V": {"on_each_member's_sign": {"agree": 4, "disagree": 0}, "on_each_pair's_order": {"agree": 5, "disagree": 0, "too_close_to_tell": 1}, "mean_difference": -10.8, "mean_absolute_difference_as_percent_of_the_mean_size": 19.2, "mean_absolute_difference_in_changes_between_members_as_percent_of_their_mean_size": 25.2}}}]}